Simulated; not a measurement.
{"formula": "Sr5Ru2N7", "space_group": "P-1", "property": "effective masses", "method": {"name": "r²SCAN without spin–orbit coupling or phonons, as the bare bands' conductivity masses, averaged over each edge's carriers at 300 K", "program": "The DFT code and BoltzTraP2 26.3.1", "known_error": "We have no test on magnets or on bands as narrow as its electrons' and holes', whose masses depend strongly on the functional, and whose real carriers often hop as small polarons."}, "notes": ["A carrier's mass is the harmonic mean over directions.", "The distance to the next band is the least at one k-point, among the states within 0.1 eV of the edge.", "The moments are held in their order, which a real crystal may have lost at 300 K. Another order, even of nearly the same energy, can halve or double a heavy mass.", "The remaining notes are on the crystal's structure and ground state.", "r²SCAN can choose the wrong magnetic order, or give one to a crystal that really has none."], "caution": "Some of these results are doubtful; see the notes after them.", "structure": {"cell": {"a": 6.425, "b": 9.229, "c": 9.117, "alpha": 114.58, "beta": 98.93, "gamma": 90.34}, "sites": [["Sr", "2i", 0.1004, 0.2094, 0.0905], ["Sr", "2i", 0.202, 0.4144, 0.8509], ["Sr", "2i", 0.2293, 0.0044, 0.4204], ["Sr", "2i", 0.3595, 0.5901, 0.3339], ["Sr", "2i", 0.3893, 0.8501, 0.7667], ["Ru", "2i", 0.0834, 0.3446, 0.4747], ["Ru", "2i", 0.3838, 0.778, 0.0855], ["N", "2i", 0.0468, 0.5474, 0.6546], ["N", "2i", 0.084, 0.8141, 0.5244], ["N", "2i", 0.1442, 0.6725, 0.0994], ["N", "2i", 0.2673, 0.9481, 0.0485], ["N", "2i", 0.3407, 0.2898, 0.4137], ["N", "2i", 0.4471, 0.1514, 0.7121], ["N", "2i", 0.4712, 0.3486, 0.0774]], "relaxed_in": "r²SCAN", "starting_structure": "a guess, made by putting other elements into another crystal's structure, and relaxing or resizing it with learned potentials"}, "values": {"electron_mass_mₑ": 3.8, "electron_masses_by_direction_mₑ": {"at 7° from [101]": 2.1, "at 8° from [110]": 4.7, "at 2° from [1−1−1]": 12}, "electron_density_of_states_mass_mₑ": 4.9, "effective_density_of_conduction_states_at_300_K_per_cm3": 2.7e+20, "distance_to_the_next_conduction_band_of_its_spin_eV": 0.0, "hole_mass_mₑ": 5.4, "hole_masses_by_direction_mₑ": {"at 7° from [1−10]": 3.8, "at 19° from [110]": 5.2, "at 13° from the normal to the ab plane": 10}, "hole_density_of_states_mass_mₑ": 5.4, "effective_density_of_valence_states_at_300_K_per_cm3": 3.1e+20, "distance_to_the_next_valence_band_of_its_spin_eV": 0.0}, "ground_state": {"method": "r²SCAN", "program": "dft", "energy_above_hull_meV_per_atom": 0, "magnetic_order": "antiferromagnetic"}, "notes_on_the_results": {"notes": ["The gap of these bands, 0.49 eV, is well under HSE06's, 1.38, but HSE06 can overstate the gaps of such compounds, so either may be the nearer.", "The real crystal may be a metal, without these band edges.", "The magnetic cell is twice as large as the crystal's primitive cell. That folds the bands, so the next band can be the same one, brought from another wavevector.", "The remaining notes are on the crystal's structure and ground state.", "Without a U, the gap in r²SCAN of a compound with moments on an open d shell can be several times too narrow.", "The ground state leaves out spin–orbit coupling, which is strong on Ru, and can change or remove the moments, and with them the order and any gap."]}, "run_times": {"this_property": ["r²SCAN single point with band energies, 6 runs (56 atoms, 40 k-points, spin-polarised): from 60 s (bands at 1 k-point) to 8.6 min (bands at 273 k-points) on 16 vCPUs (AMD EPYC), summing to 33 min.", "BoltzTraP2, band interpolation and Boltzmann transport (56 atoms, 26 bands, 533 irreducible k-points): 7 s on 4 vCPUs (AMD EPYC).", "Together these used 8.9 vCPU-hours."]}}